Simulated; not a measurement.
{"series": "Adsorption of the hydrogen halides on β-Si₃N₄(0001) with 6.0 F and 6.0 NH per nm²", "what_changes": "the halogen", "about": "These values are gathered from the members' own records, and the series may have further members that aren't given here. A pair of members is compared in the methods that have both. The methods disagree on it if two put it in opposite orders, each by more than any stated margin, and it's otherwise too close to tell if one is within that margin. Signs are counted likewise. A percentage is null where the mean size is within the margin. Agreement between methods doesn't show that they're right.", "quantities": [{"quantity": "adsorption energy, in eV", "methods_and_checks": ["Plane-wave PAW DFT, with one adsorbate in a periodic slab's cell. A learned potential proposed the poses, r²SCAN+rVV10 relaxed the best, and the other functionals took its lowest structure, which they relaxed again on metals and left as it was elsewhere, so another form may be lower in them. Each value is for the lowest structure found in which the adsorbate stays whole, counted from the clean slab and the free adsorbate, and is negative for binding. A member that reacted in every start, or in effect in its lowest structure, is missing. Reactions weren't searched for and no barrier was calculated, so a member with no remark on a lower product may be only metastable too. Members can also differ in their cell, as each one's coverage shows, and unlike surfaces in their slab's thickness and in how fully they're ended."], "members": [{"member": "HF", "note": "0.7 per nm²; hydrogen-bonded; its class is unchecked against measurements", "r²SCAN+rVV10": -0.39, "rev-vdW-DF2": -0.31, "RPBE-D3": -0.28, "HSE06-D3": -0.31, "ωB97M-V": -0.33}, {"member": "HCl", "note": "0.7 per nm²; hydrogen-bonded; its class is unchecked against measurements", "r²SCAN+rVV10": -0.26, "rev-vdW-DF2": -0.22, "RPBE-D3": -0.23, "HSE06-D3": -0.28, "ωB97M-V": -0.25}, {"member": "HBr", "note": "0.7 per nm²; no bond to the surface; its class is unchecked against measurements", "r²SCAN+rVV10": -0.26, "rev-vdW-DF2": -0.22, "RPBE-D3": -0.23, "HSE06-D3": -0.29, "ωB97M-V": -0.26}], "agreement": {"margin": 0.05, "all methods": {"on_each_member's_sign": {"agree": 3, "disagree": 0}, "on_each_pair's_order": {"agree": 0, "disagree": 0, "too_close_to_tell": 3}}, "rev-vdW-DF2 against r²SCAN+rVV10": {"on_each_member's_sign": {"agree": 3, "disagree": 0}, "on_each_pair's_order": {"agree": 2, "disagree": 0, "too_close_to_tell": 1}, "mean_difference": 0.0533, "mean_absolute_difference_as_percent_of_the_mean_size": 17.6, "mean_absolute_difference_in_changes_between_members_as_percent_of_their_mean_size": 30.8}, "RPBE-D3 against r²SCAN+rVV10": {"on_each_member's_sign": {"agree": 3, "disagree": 0}, "on_each_pair's_order": {"agree": 0, "disagree": 0, "too_close_to_tell": 3}, "mean_difference": 0.0567, "mean_absolute_difference_as_percent_of_the_mean_size": 18.7, "mean_absolute_difference_in_changes_between_members_as_percent_of_their_mean_size": 61.5}, "HSE06-D3 against r²SCAN+rVV10": {"on_each_member's_sign": {"agree": 3, "disagree": 0}, "on_each_pair's_order": {"agree": 0, "disagree": 0, "too_close_to_tell": 3}, "mean_difference": 0.01, "mean_absolute_difference_as_percent_of_the_mean_size": 14.3, "mean_absolute_difference_in_changes_between_members_as_percent_of_their_mean_size": 84.6}, "ωB97M-V against r²SCAN+rVV10": {"on_each_member's_sign": {"agree": 3, "disagree": 0}, "on_each_pair's_order": {"agree": 2, "disagree": 0, "too_close_to_tell": 1}, "mean_difference": 0.0233, "mean_absolute_difference_as_percent_of_the_mean_size": 7.7, "mean_absolute_difference_in_changes_between_members_as_percent_of_their_mean_size": 46.2}}}]}